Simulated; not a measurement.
{"material": "P-31m BaSb₂O₆(10-12) on I4/mmm Ba₄Sb₂O(001)", "family": "junctions of semiconductors and insulators", "design": {"substrate": "Ba4Sb2O", "film": "BaSb2O6", "fit": 1}, "method": "One abrupt interface between two stoichiometric slabs in vacuum, at 0 K, with the film strained to the substrate. Indices are on the axes of each space group's standard setting. Each crystal was relaxed beforehand in r²SCAN+rVV10 in VASP. The learned potential PET-MAD ranked its faces and endings, and with D3 chose the arrangement, and but for magnetic metals and some other magnets set the film's thinning and inner displacements and each slab's far face, which DFT holds as they are. r²SCAN+rVV10 in our DFT code (PAW, 480 eV, dipole correction) relaxed up to 6 Å on each side of the interface, and the same atoms of each slab alone, for up to three pairs of endings. The values are those of the pair with the highest work of separation less the cost of its two cuts, which is the potential's less what the bare slabs gain in DFT. Band edges are those of the unstrained bulk crystals in HSE06, plus any spin–orbit shift from r²SCAN in VASP, lined up by the atoms' potentials in each slab's middle, and followed to the interface along any field there.", "check_against_measurements": {"summary": "The valence offsets were compared with published measurements on 103 pairs, whatever face was measured, and the conduction offsets on 40, many of them derived from measured gaps. They were 0.91 and 0.93 eV off (root mean square). Half of the valence offsets were within 0.38 eV, but 19 missed by over 1 eV, and the worst by 3.9 eV. Sorted afterwards, those with a face that is said to be made neutral by a partly filled plane, or with a warning of a field, did no better than predicting no change, and those with a gap of over 6 eV were about 1.2 eV off. The work and the dipole are unchecked. About a fifth of the library was added after this comparison: most of its magnets, ordered alloys and semimetals, every crystal of over 24 atoms, and those with Pr, Nd or a noble gas.", "properties": {"valence offset": {"bar": "missed, with a mean error in a change of 0.92 eV, against a bar of 0.35 and 1.76 for predicting no change", "least_change_taken_as_resolved": "0.95 eV"}, "conduction offset": {"bar": "missed, with a mean error in a change of 0.70 eV, against a bar of 0.35 and 1.42 for predicting no change", "least_change_taken_as_resolved": "0.95 eV"}}}, "known_limit": "Our DFT code often warns that a k-mesh, which is shifted off Γ, lacks the crystal's symmetry. For 107 bulk crystals with that warning, the HSE06 gaps were within 0.1 eV of VASP's. Its effect on the slabs is untested.", "warnings": ["Nothing tests how far the two crystals would react in time, or whether this interface could be grown. Other faces, endings or oxygen contents can give very different values."], "caution": "Some of these results are doubtful; see the notes after them.", "substrate": {"formula": "Ba4Sb2O", "space_group": "I4/mmm", "lattice_lengths_A": [5.251, 5.251, 18.231], "face": "(001)", "cells_in_the_ending": 1, "outer_planes_before_relaxing": "Ba, Sb at 0.6 Å", "on_the_relaxed_bare_face": "each element's outermost atom lies at a depth of 0.0 Å for Ba, 0.5 Å for Sb and 2.6 Å for O", "hse06_gap_eV": 0.96, "r2scan_rvv10_gap_without_spin_orbit_coupling_eV": 0.91, "spin_orbit_coupling_included": true, "bare_ionisation_energy_eV": 3.44, "bare_electron_affinity_eV": 2.48}, "film": {"formula": "BaSb2O6", "space_group": "P-31m", "lattice_lengths_A": [5.313, 5.313, 5.758], "face": "(10-12)", "cells_in_the_ending": 1, "outer_planes_before_relaxing": "SbO, O at 0.4 Å, BaO₂ at 1.0 Å, SbO at 1.6 Å", "on_the_relaxed_bare_face": "each element's outermost atom lies at a depth of 0.0 Å for O, 0.9 Å for Sb and 1.5 Å for Ba", "note": "The lattice lengths are the unstrained crystal's, and the bare levels the strained film's.", "hse06_gap_eV": 4.87, "r2scan_rvv10_gap_without_spin_orbit_coupling_eV": 3.77, "spin_orbit_coupling_included": true, "bare_ionisation_energy_eV": 8.8, "bare_electron_affinity_eV": 3.93}, "fit": "1 cell of BaSb₂O₆(10-12) on 2 of Ba₄Sb₂O(001), with [1-210] along [010], in 55.2 Å² and 114 atoms; the film is strained by −1.2% and −3.3% in the plane and +2.8% along its normal", "values": {"valence_offset_eV": -3.83, "conduction_offset_eV": 0.08, "work_of_separation_J_per_m2": 1.56, "shortest_distance_across_A": 2.51, "interface_dipole_eV": 1.53, "alignment": "between types I and II, as the two conduction edges are nearly level"}, "standard_errors": {}, "definitions": {"valence_offset_eV": "The film's valence edge less the substrate's.", "conduction_offset_eV": "The film's conduction edge less the substrate's.", "work_of_separation_J_per_m2": "The energy to part the interface into two relaxed slabs, with the film still strained.", "shortest_distance_across_A": "The shortest distance between an atom of the substrate and one of the film.", "interface_dipole_eV": "How far joining raises the film's levels against the substrate's, from where a common vacuum level puts them."}, "search": ["the learned potential PET-MAD, with D3's dispersion, relaxed 32 placings, and has a work of separation of 1.59 J/m² for this one", "Ba₄Sb₂O ends, before relaxing and in one cell of its face, in Ba, Sb at 0.6 Å", "BaSb₂O₆ ends, before relaxing and in one cell of its face, in SbO, O at 0.4 Å, BaO₂ at 1.0 Å, SbO at 1.6 Å"], "other_endings": [], "bonding": "shortest distance across 2.51 Å (O–Ba, the film's atom first); contacts within 1.17 times their covalent radii and 0.7 Å of both atoms' shortest: O–Ba 9.1 per nm² at 2.51–3.03 Å, Sb–Sb 1.8 per nm² at 2.79 Å, Ba–Sb 1.8 per nm² at 3.65 Å", "structure": {"cell_A": [[5.251, 0.0, 0.0], [0.0, 10.503, 0.0], [0.0, 0.0, 60.48]], "symbols": "Ba Sb Ba Ba O Sb Ba Ba Sb Ba Ba O Sb Ba Ba Sb Ba Ba O Sb Ba Ba Sb Ba Ba O Sb Ba Ba Sb Ba Ba O Sb Ba Ba Sb Ba Ba O Sb Ba O Sb O O Ba O O Sb O O Sb O O Ba O O Sb O O Sb O O Ba O O Sb O O Sb O O Ba O O Sb O O Sb O O Ba O O Sb O O Sb O O Ba O O Sb O O Sb O O Ba O O Sb O O Sb O O Ba O O Sb O", "substrate_atoms": 42, "positions_from_the_learned_potential_A": [[5.25, 5.25, 7.2], [2.63, 2.63, 7.77], [2.62, 10.5, 10.18], [0.0, 2.63, 10.19], [0.01, 0.0, 9.84], [2.63, 2.63, 12.82], [0.0, 0.0, 13.42], [2.63, 2.63, 16.32], [5.25, 5.25, 16.92], [0.0, 2.63, 19.43], [2.63, 0.0, 19.43], [2.63, 2.63, 19.43], [0.0, 0.0, 21.94], [2.63, 2.63, 22.54], [5.25, 5.25, 25.44], [2.63, 2.63, 26.04], [2.63, 0.1, 28.51], [0.02, 2.62, 28.57], [0.01, 0.0, 28.11], [2.69, 2.66, 31.03], [5.23, 0.23, 32.28], [5.25, 0.0, 7.2], [2.63, 7.88, 7.77], [2.62, 5.25, 10.18], [0.0, 7.88, 10.19], [0.01, 5.25, 9.84], [2.63, 7.88, 12.82], [0.0, 5.25, 13.42], [2.63, 7.88, 16.32], [5.25, 10.5, 16.92], [0.0, 7.88, 19.43], [2.63, 5.25, 19.43], [2.63, 7.88, 19.43], [0.0, 5.25, 21.94], [2.63, 7.88, 22.54], [5.25, 10.5, 25.44], [2.63, 7.88, 26.04], [2.63, 5.16, 28.46], [5.21, 7.89, 28.4], [0.01, 5.26, 28.13], [2.45, 7.87, 30.88], [0.14, 5.27, 31.91], [4.95, 3.41, 52.92], [0.15, 5.23, 52.41], [1.14, 6.52, 53.28], [1.97, 1.61, 52.08], [0.29, 8.68, 51.82], [4.09, 6.25, 51.56], [4.63, 0.7, 51.49], [0.39, 2.42, 51.27], [1.05, 4.33, 50.93], [2.4, 9.72, 50.48], [2.98, 1.14, 50.44], [4.01, 2.83, 50.2], [4.67, 8.38, 49.43], [3.05, 5.09, 49.4], [1.37, 1.92, 49.58], [2.01, 7.46, 48.87], [3.03, 9.16, 48.65], [3.63, 0.53, 48.62], [5.03, 6.01, 47.89], [0.4, 7.89, 47.78], [1.41, 9.57, 47.57], [2.02, 4.56, 46.95], [0.4, 1.37, 46.96], [4.03, 8.69, 46.96], [4.64, 3.67, 46.34], [0.41, 5.36, 46.12], [1.02, 7.25, 46.02], [2.4, 2.22, 45.39], [3.02, 4.11, 45.28], [4.04, 5.8, 45.06], [4.65, 0.78, 44.44], [3.03, 8.1, 44.45], [1.4, 4.91, 44.45], [2.02, 10.4, 43.83], [3.03, 1.59, 43.61], [3.65, 3.47, 43.51], [5.03, 8.95, 42.88], [0.39, 0.33, 42.77], [1.41, 2.02, 42.55], [2.02, 7.51, 41.93], [0.4, 4.32, 41.94], [4.03, 1.14, 41.94], [4.64, 6.63, 41.32], [0.41, 8.32, 41.1], [1.02, 10.2, 41.0], [2.4, 5.18, 40.37], [3.02, 7.06, 40.26], [4.04, 8.75, 40.04], [4.65, 3.74, 39.42], [3.03, 0.55, 39.43], [1.4, 7.87, 39.44], [2.04, 2.85, 38.78], [3.04, 4.56, 38.61], [3.68, 6.41, 38.48], [5.02, 1.4, 37.84], [0.41, 3.27, 37.76], [1.45, 4.94, 37.46], [2.07, 10.48, 36.9], [0.12, 6.97, 36.52], [4.07, 4.13, 36.93], [4.65, 9.52, 36.39], [0.41, 0.7, 36.1], [0.98, 2.61, 35.94], [2.3, 8.03, 35.36], [3.04, 9.88, 35.28], [4.08, 1.09, 34.93], [4.29, 6.18, 34.05], [2.99, 3.62, 34.63], [1.42, 0.19, 34.43], [1.63, 5.69, 33.86], [2.79, 7.24, 33.58], [3.82, 9.12, 33.65]], "relaxed_positions_A": [[5.25, 5.25, 7.2], [2.63, 2.63, 7.77], [2.62, 10.5, 10.18], [0.0, 2.63, 10.19], [0.01, 0.0, 9.84], [2.63, 2.63, 12.82], [0.0, 0.0, 13.42], [2.63, 2.63, 16.32], [5.25, 5.25, 16.92], [0.0, 2.63, 19.43], [2.63, 0.0, 19.43], [2.63, 2.63, 19.43], [0.0, 0.0, 21.94], [2.63, 2.63, 22.54], [5.25, 5.25, 25.44], [2.63, 2.63, 26.04], [2.62, 0.1, 28.5], [0.01, 2.63, 28.55], [0.0, 0.0, 28.13], [2.68, 2.67, 31.08], [5.23, 0.22, 32.24], [5.25, 0.0, 7.2], [2.63, 7.88, 7.77], [2.62, 5.25, 10.18], [0.0, 7.88, 10.19], [0.01, 5.25, 9.84], [2.63, 7.88, 12.82], [0.0, 5.25, 13.42], [2.63, 7.88, 16.32], [5.25, 10.5, 16.92], [0.0, 7.88, 19.43], [2.63, 5.25, 19.43], [2.63, 7.88, 19.43], [0.0, 5.25, 21.94], [2.63, 7.88, 22.54], [5.25, 10.5, 25.44], [2.63, 7.88, 26.04], [2.63, 5.18, 28.44], [5.22, 7.9, 28.4], [0.0, 5.27, 28.16], [2.47, 7.87, 30.89], [0.15, 5.3, 31.87], [4.97, 3.4, 52.88], [0.17, 5.22, 52.37], [1.16, 6.51, 53.23], [2.0, 1.6, 52.03], [0.32, 8.67, 51.77], [4.11, 6.24, 51.52], [4.65, 0.69, 51.45], [0.41, 2.41, 51.23], [1.07, 4.32, 50.88], [2.43, 9.7, 50.43], [3.01, 1.13, 50.39], [4.04, 2.81, 50.16], [4.69, 8.36, 49.39], [3.07, 5.08, 49.35], [1.39, 1.91, 49.53], [2.03, 7.45, 48.82], [3.05, 9.15, 48.6], [3.65, 0.52, 48.57], [5.06, 5.99, 47.84], [0.42, 7.87, 47.74], [1.43, 9.56, 47.52], [2.05, 4.54, 46.9], [0.42, 1.36, 46.91], [4.05, 8.67, 46.92], [4.66, 3.66, 46.29], [0.43, 5.35, 46.07], [1.04, 7.23, 45.97], [2.43, 2.21, 45.34], [3.04, 4.09, 45.24], [4.06, 5.78, 45.02], [4.67, 0.77, 44.39], [3.05, 8.09, 44.4], [1.42, 4.9, 44.41], [2.04, 10.39, 43.78], [3.05, 1.58, 43.56], [3.67, 3.46, 43.46], [5.05, 8.94, 42.83], [0.42, 0.32, 42.73], [1.43, 2.01, 42.51], [2.05, 7.5, 41.88], [0.42, 4.31, 41.89], [4.05, 1.13, 41.9], [4.66, 6.62, 41.27], [0.43, 8.3, 41.05], [1.04, 10.19, 40.95], [2.43, 5.16, 40.32], [3.04, 7.05, 40.22], [4.06, 8.74, 40.0], [4.67, 3.73, 39.37], [3.05, 0.54, 39.38], [1.42, 7.85, 39.39], [2.06, 2.85, 38.75], [3.06, 4.55, 38.56], [3.7, 6.4, 38.45], [5.05, 1.39, 37.81], [0.43, 3.26, 37.72], [1.47, 4.92, 37.43], [2.08, 10.48, 36.87], [0.12, 6.94, 36.43], [4.1, 4.12, 36.9], [4.66, 9.52, 36.39], [0.43, 0.68, 36.07], [0.99, 2.59, 35.91], [2.32, 8.01, 35.37], [3.06, 9.87, 35.26], [4.09, 1.07, 34.91], [4.28, 6.15, 34.04], [3.0, 3.63, 34.59], [1.43, 0.15, 34.41], [1.61, 5.7, 33.87], [2.78, 7.22, 33.58], [3.83, 9.09, 33.64]], "largest_force_eV_per_A": 0.05}, "notes_on_the_results": {"warnings": ["The crystals have begun to react or mix, and the values include that. These atoms have lost at least half of their shortest bonds to their own crystal, and are bonded to the other: 1 Ba of Ba₄Sb₂O (from O to O)."]}, "run_times": ["structure search with the learned potential PET-MAD and D3 (114 atoms): 324 s on 16 vCPUs (AMD EPYC).", "r²SCAN+rVV10 potentials and edges of a bulk crystal in our DFT code, 2 runs (7 to 9 atoms): 5 to 7 s each on 16 vCPUs (AMD EPYC).", "HSE06 band edges of a bulk crystal in our DFT code, 2 runs (7 to 9 atoms): 7 to 8 s each on 16 vCPUs (AMD EPYC).", "r²SCAN+rVV10 relaxation of a slab in our DFT code, 3 runs (42 to 114 atoms): 62 to 479 s each on 16 vCPUs (Intel Xeon).", "r²SCAN+rVV10 single point of a slab in our DFT code, 3 runs (42 to 114 atoms): 20 to 123 s each on 16 vCPUs (AMD EPYC, Intel Xeon)."]}